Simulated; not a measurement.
{"formula": "Fr2NaInSb2", "space_group": "Ibam", "property": "Bader charges", "method": {"name": "r²SCAN+rVV10, with Bader's analysis of the density", "program": "our DFT code", "known_error": "In our tests on over 100 crystals, our DFT code's and VASP's mean charges of an element differed by 0.01 e in the median, and by about 0.3 e at most, in perchlorates, where our DFT code's match a calculation with all the electrons."}, "notes": ["A Bader charge is not an oxidation state: in a salt it's usually smaller, and in an alloy it also counts how the atoms share the space.", "Our own script averages the atoms' charges, and gives any maximum of the density on a bond between two like atoms of a non-metal or metalloid to those atoms.", "The values leave out spin–orbit coupling.", "The remaining notes are on the crystal's structure and ground state.", "Nearly all the compounds of Fr from which the hull is built are copies of like elements' compounds, so a missing competing phase is likelier than usual.", "Without spin–orbit coupling, a narrow gap in r²SCAN+rVV10 of a compound of Sb, Te, Hg or Tl can be too wide as well as too narrow.", "With spin–orbit coupling a gap in r²SCAN+rVV10 is usually too narrow, so it needn't be nearer the real one than the gap without."], "structure": {"cell": {"a": 7.401, "b": 17.483, "c": 7.344}, "sites": [["Fr", "8j", 0.2323, 0.1738, 0], ["Na", "4a", 0, 0, 0.25], ["In", "4b", 0.5, 0, 0.25], ["Sb", "8j", 0.2178, 0.4086, 0]], "relaxed_in": "r²SCAN+rVV10", "starting_structure": "a guess, made by putting other elements into another crystal's structure, with its cell estimated from like compounds, by learned potentials and a fit to DFT's volumes"}, "values": {"mean_charges_e": {"Fr": 0.68, "Na": 0.8, "In": 0.41, "Sb": -1.29}, "mean_basin_volumes_Å3": {"Fr": 47.5, "Na": 10.8, "In": 25.5, "Sb": 52.9}}, "ground_state": {"method": "r²SCAN+rVV10", "program": "our DFT code", "energy_above_hull_meV_per_atom": 0, "magnetic_order": "none"}, "run_times": {"this_property": ["Our DFT code, r²SCAN+rVV10 single point with Bader charges (12 atoms, 75 k-points): 81 s on 4 vCPUs (Intel Xeon)."]}}